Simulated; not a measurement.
{"series": "Pairs of a vacancy of In with a defect on a site of In in bixbyite In2O3, at the charge -3", "what_changes": "the partner", "about": "These values are gathered from the members' own records, and the series may have further members that aren't given here. A pair of members is compared in the methods that have both. The methods disagree on it if two put it in opposite orders, each by more than any stated margin, and it's otherwise too close to tell if one is within that margin. Signs are counted likewise. A percentage is null where the mean size is within the margin. Agreement between methods doesn't show that they're right.", "quantities": [{"quantity": "the relaxation volume with the Fermi level tied to the valence band's edge, in Å³", "methods_and_checks": ["Plane-wave PAW DFT, from supercells' stresses, with each method on its own lattice. Against measurements, and as a share of their mean size, HSE06 missed the volumes of 12 dopants in Si, Ge, GaAs and diamond by 20% on average, the pressure shifts of 16 levels in Si, Ge, GaAs and InP by 19%, and the traceless dipoles of 6 defects in Si and diamond by 26%, with every clear sign right. Most of those levels' shifts are largely the band's own. No other host was checked, and so no oxide or nitride."], "members": [{"member": "Ga on a site of In", "note": "This volume probably depends on the supercell.", "HSE06": 1.7, "DD-r²SCAN": 1.0, "r²SCAN": 0.2}, {"member": "Mg on a site of In", "note": "In the search this pair lay above its separated parts at every Fermi level, so it isn't bound, and would last only while they can't move. This volume probably depends on the supercell.", "HSE06": 5.5, "DD-r²SCAN": 4.9, "r²SCAN": 3.6}], "agreement": {"margin": 0.7, "all methods": {"on_each_member's_sign": {"agree": 1, "disagree": 0, "too_close_to_tell": 1}, "on_each_pair's_order": {"agree": 1, "disagree": 0}}, "DD-r²SCAN against HSE06": {"on_each_member's_sign": {"agree": 2, "disagree": 0}, "on_each_pair's_order": {"agree": 1, "disagree": 0}, "mean_difference": -0.65, "mean_absolute_difference_as_percent_of_the_mean_size": 18.1, "mean_absolute_difference_in_changes_between_members_as_percent_of_their_mean_size": 2.6}, "r²SCAN against HSE06": {"on_each_member's_sign": {"agree": 1, "disagree": 0, "too_close_to_tell": 1}, "on_each_pair's_order": {"agree": 1, "disagree": 0}, "mean_difference": -1.7, "mean_absolute_difference_as_percent_of_the_mean_size": 47.2, "mean_absolute_difference_in_changes_between_members_as_percent_of_their_mean_size": 10.5}}}]}